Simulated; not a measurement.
{"series": "Ni at the Σ7 (321)[-111] symmetric tilt boundary of fcc metals", "what_changes": "the host", "about": "These values are gathered from the members' own records, and the series may have further members that aren't given here. A pair of members is compared in the methods that have both. The methods disagree on it if two put it in opposite orders, each by more than any stated margin, and it's otherwise too close to tell if one is within that margin. Signs are counted likewise. A percentage is null where the mean size is within the margin. Agreement between methods doesn't show that they're right.", "quantities": [{"quantity": "segregation energy, in eV: the guest's lowest form at the boundary less its lowest in the bulk, so negative where it's bound", "methods_and_checks": ["r²SCAN relaxations, from a learned potential's search, with the other methods as single points on those structures, scaled to their own lattices. They're at 0 K, with one guest in a small periodic cell. In our tests on 14 cases in metals, twice the area moved the lowest segregation energy by 0.04 eV on average (6% of the mean size, and at most 0.20 eV), and the change in the work of separation by 0.05 eV on average (5% of the mean size, and at most 0.39 eV). Harder searches on other potentials found a form over 0.05 eV lower, in the bulk or at the boundary, in none of 40 random cases, and on the faces in 1 of 40. This sort missed its lab check, of segregation energies in metals. Differences between guests' enthalpies in one metal were off by 0.43 eV, or 139% of their measured size. The median of three of our higher-energy boundaries stood for a polycrystal. Ours is the lowest site's energy at 0 K, while a measurement is made hot, and averages over many sites."], "members": [{"member": "Cu", "r²SCAN": 0.01, "PBEsol": 0.01, "RPBE": 0.01}, {"member": "Rh", "r²SCAN": -0.23, "PBEsol": -0.33, "RPBE": -0.24}], "agreement": {"margin": 0.05, "all methods": {"on_each_member's_sign": {"agree": 1, "disagree": 0, "too_close_to_tell": 1}, "on_each_pair's_order": {"agree": 1, "disagree": 0}}, "PBEsol against r²SCAN": {"on_each_member's_sign": {"agree": 1, "disagree": 0, "too_close_to_tell": 1}, "on_each_pair's_order": {"agree": 1, "disagree": 0}, "mean_difference": -0.05, "mean_absolute_difference_as_percent_of_the_mean_size": 41.7, "mean_absolute_difference_in_changes_between_members_as_percent_of_their_mean_size": 41.7}, "RPBE against r²SCAN": {"on_each_member's_sign": {"agree": 1, "disagree": 0, "too_close_to_tell": 1}, "on_each_pair's_order": {"agree": 1, "disagree": 0}, "mean_difference": -0.005, "mean_absolute_difference_as_percent_of_the_mean_size": 4.2, "mean_absolute_difference_in_changes_between_members_as_percent_of_their_mean_size": 4.2}}}, {"quantity": "change in the ideal work of separation, in eV for each guest, when the boundary is parted into two free faces, with the guest in its lowest form on or just under either face", "methods_and_checks": ["r²SCAN relaxations, from a learned potential's search, with the other methods as single points on those structures, scaled to their own lattices. They're at 0 K, with one guest in a small periodic cell. In our tests on 14 cases in metals, twice the area moved the lowest segregation energy by 0.04 eV on average (6% of the mean size, and at most 0.20 eV), and the change in the work of separation by 0.05 eV on average (5% of the mean size, and at most 0.39 eV). Harder searches on other potentials found a form over 0.05 eV lower, in the bulk or at the boundary, in none of 40 random cases, and on the faces in 1 of 40. This sort passed its lab check, of the sign of a guest's effect on cohesion in metals. Most of those measurements are loose, and the size of the change is unchecked."], "members": [{"member": "Cu", "r²SCAN": -0.01, "PBEsol": 0.0, "RPBE": -0.01}, {"member": "Rh", "note": "In r²SCAN, on the faces, the cell without the guest is magnetic, which may be an artefact.", "r²SCAN": -0.19, "PBEsol": -0.16, "RPBE": -0.14}], "agreement": {"margin": 0.05, "all methods": {"on_each_member's_sign": {"agree": 1, "disagree": 0, "too_close_to_tell": 1}, "on_each_pair's_order": {"agree": 1, "disagree": 0}}, "PBEsol against r²SCAN": {"on_each_member's_sign": {"agree": 1, "disagree": 0, "too_close_to_tell": 1}, "on_each_pair's_order": {"agree": 1, "disagree": 0}, "mean_difference": 0.02, "mean_absolute_difference_as_percent_of_the_mean_size": 20.0, "mean_absolute_difference_in_changes_between_members_as_percent_of_their_mean_size": 11.1}, "RPBE against r²SCAN": {"on_each_member's_sign": {"agree": 1, "disagree": 0, "too_close_to_tell": 1}, "on_each_pair's_order": {"agree": 1, "disagree": 0}, "mean_difference": 0.025, "mean_absolute_difference_as_percent_of_the_mean_size": 25.0, "mean_absolute_difference_in_changes_between_members_as_percent_of_their_mean_size": 27.8}}}]}